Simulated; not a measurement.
{"series": "Adsorption of the hydrides of C, N, O and F on GaN(0001), with three Cl for every four top Ga atoms", "what_changes": "the element", "about": "These values are gathered from the members' own records, and the series may have further members that aren't given here. A pair of members is compared in the methods that have both. The methods disagree on it if two put it in opposite orders, each by more than any stated margin, and it's otherwise too close to tell if one is within that margin. Signs are counted likewise. A percentage is null where the mean size is within the margin. Agreement between methods doesn't show that they're right.", "quantities": [{"quantity": "adsorption energy, in eV", "methods_and_checks": ["Plane-wave PAW DFT, with one adsorbate in a periodic slab's cell. A learned potential proposed the poses, r²SCAN+rVV10 relaxed the best, and the other functionals took its lowest structure, which they relaxed again on metals and left as it was elsewhere, so another form may be lower in them. Each value is for the lowest structure found in which the adsorbate stays whole, counted from the clean slab and the free adsorbate, and is negative for binding. A member that reacted in every start, or in effect in its lowest structure, is missing. Reactions weren't searched for and no barrier was calculated, so a member with no remark on a lower product may be only metastable too. Members can also differ in their cell, as each one's coverage shows, and unlike surfaces in their slab's thickness and in how fully they're ended."], "members": [{"member": "CH4", "note": "1.0 per nm²; no bond to the surface; its class is unchecked against measurements", "r²SCAN+rVV10": -0.12, "rev-vdW-DF2": -0.11, "RPBE-D3": -0.13, "HSE06-D3": -0.14, "ωB97M-V": -0.13}, {"member": "NH3", "note": "1.0 per nm²; N bonded to the surface's Ga at 1.98 Å, hydrogen-bonded; the search also met a lower product of a reaction, at -1.49 eV in r²SCAN+rVV10; its class is unchecked against measurements; its own record has a doubt", "r²SCAN+rVV10": -1.41, "rev-vdW-DF2": -1.17, "RPBE-D3": -1.13, "HSE06-D3": -1.48, "ωB97M-V": -1.44}, {"member": "H2O", "note": "1.0 per nm²; O bonded to the surface's Ga at 1.93 Å, hydrogen-bonded; its class is unchecked against measurements; its own record has a doubt", "r²SCAN+rVV10": -1.04, "rev-vdW-DF2": -0.79, "RPBE-D3": -0.69, "HSE06-D3": -1.01, "ωB97M-V": -1.01}, {"member": "HF", "note": "1.0 per nm²; F bonded to the surface's Ga at 1.96 Å, hydrogen-bonded; its class is unchecked against measurements; its own record has a doubt", "r²SCAN+rVV10": -0.53, "rev-vdW-DF2": -0.28, "RPBE-D3": -0.15, "HSE06-D3": -0.39, "ωB97M-V": -0.43}], "agreement": {"margin": 0.05, "all methods": {"on_each_member's_sign": {"agree": 4, "disagree": 0}, "on_each_pair's_order": {"agree": 5, "disagree": 0, "too_close_to_tell": 1}}, "rev-vdW-DF2 against r²SCAN+rVV10": {"on_each_member's_sign": {"agree": 4, "disagree": 0}, "on_each_pair's_order": {"agree": 6, "disagree": 0}, "mean_difference": 0.188, "mean_absolute_difference_as_percent_of_the_mean_size": 24.2, "mean_absolute_difference_in_changes_between_members_as_percent_of_their_mean_size": 16.7}, "RPBE-D3 against r²SCAN+rVV10": {"on_each_member's_sign": {"agree": 4, "disagree": 0}, "on_each_pair's_order": {"agree": 5, "disagree": 0, "too_close_to_tell": 1}, "mean_difference": 0.25, "mean_absolute_difference_as_percent_of_the_mean_size": 32.9, "mean_absolute_difference_in_changes_between_members_as_percent_of_their_mean_size": 28.3}, "HSE06-D3 against r²SCAN+rVV10": {"on_each_member's_sign": {"agree": 4, "disagree": 0}, "on_each_pair's_order": {"agree": 6, "disagree": 0}, "mean_difference": 0.02, "mean_absolute_difference_as_percent_of_the_mean_size": 8.4, "mean_absolute_difference_in_changes_between_members_as_percent_of_their_mean_size": 15.5}, "ωB97M-V against r²SCAN+rVV10": {"on_each_member's_sign": {"agree": 4, "disagree": 0}, "on_each_pair's_order": {"agree": 6, "disagree": 0}, "mean_difference": 0.0225, "mean_absolute_difference_as_percent_of_the_mean_size": 5.5, "mean_absolute_difference_in_changes_between_members_as_percent_of_their_mean_size": 9.8}}}]}